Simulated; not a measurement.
{"material": "Pmc2₁ AlGaN₂(100) [wurtzite (11-20)] on F-43m BN(110)", "family": "junctions of semiconductors and insulators", "design": {"substrate": "BN F-43m", "film": "AlGaN2", "fit": 1}, "method": "One abrupt interface between two stoichiometric slabs in vacuum, at 0 K, with the film strained to the substrate. Indices are on the axes of each space group's standard setting. Each crystal was relaxed beforehand in r²SCAN+rVV10 in VASP. The learned potential PET-MAD ranked its faces and endings, and with D3 chose the arrangement, and but for magnetic metals and some other magnets set the film's thinning and inner displacements and each slab's far face, which DFT holds as they are. r²SCAN+rVV10 in our DFT code (PAW, 480 eV, dipole correction) relaxed up to 6 Å on each side of the interface, and the same atoms of each slab alone, for up to three pairs of endings. The values are those of the pair with the highest work of separation less the cost of its two cuts, which is the potential's less what the bare slabs gain in DFT. Band edges are those of the unstrained bulk crystals in HSE06, plus any spin–orbit shift from r²SCAN in VASP, lined up by the atoms' potentials in each slab's middle, and followed to the interface along any field there.", "check_against_measurements": {"summary": "The valence offsets were compared with published measurements on 103 pairs, whatever face was measured, and the conduction offsets on 40, many of them derived from measured gaps. They were 0.91 and 0.93 eV off (root mean square). Half of the valence offsets were within 0.38 eV, but 19 missed by over 1 eV, and the worst by 3.9 eV. Sorted afterwards, those with a face that is said to be made neutral by a partly filled plane, or with a warning of a field, did no better than predicting no change, and those with a gap of over 6 eV were about 1.2 eV off. The work and the dipole are unchecked. About a fifth of the library was added after this comparison: most of its magnets, ordered alloys and semimetals, every crystal of over 24 atoms, and those with Pr, Nd or a noble gas.", "properties": {"valence offset": {"bar": "missed, with a mean error in a change of 0.92 eV, against a bar of 0.35 and 1.76 for predicting no change", "least_change_taken_as_resolved": "0.95 eV"}, "conduction offset": {"bar": "missed, with a mean error in a change of 0.70 eV, against a bar of 0.35 and 1.42 for predicting no change", "least_change_taken_as_resolved": "0.95 eV"}}}, "known_limit": "Our DFT code often warns that a k-mesh, which is shifted off Γ, lacks the crystal's symmetry. For 107 bulk crystals with that warning, the HSE06 gaps were within 0.1 eV of VASP's. Its effect on the slabs is untested.", "warnings": ["Under this face, AlGaN₂'s ordered cell has planes with unlike shares of Ga and Al, where a random alloy's are alike. So its bare levels and the values belong to this ordering and ending, and needn't be the alloy's.", "AlGaN₂ is a small ordered cell, which stands for a crystal whose mixed atoms are usually disordered. Its gap and band edges may differ from a random one's by a few tenths of an eV.", "Nothing tests how far the two crystals would react in time, or whether this interface could be grown. Other faces, endings or oxygen contents can give very different values."], "substrate": {"formula": "BN", "space_group": "F-43m", "lattice_lengths_A": [3.611, 3.611, 3.611], "face": "(110)", "cells_in_the_ending": 1, "outer_planes_before_relaxing": "BN, BN at 1.3 Å, BN at 2.6 Å", "on_the_relaxed_bare_face": "each element's outermost atom lies at a depth of 0.0 Å for N and 0.2 Å for B", "hse06_gap_eV": 5.79, "r2scan_rvv10_gap_without_spin_orbit_coupling_eV": 4.96, "spin_orbit_coupling_included": false, "bare_ionisation_energy_eV": 7.95, "bare_electron_affinity_eV": 2.16}, "film": {"formula": "AlGaN2", "space_group": "Pmc2_1", "lattice_lengths_A": [3.141, 5.435, 5.088], "face": "(100)", "cells_in_the_ending": 1, "outer_planes_before_relaxing": "Al₂N₂, Ga₂N₂ at 1.6 Å", "on_the_relaxed_bare_face": "each element's outermost atom lies at a depth of 0.0 Å for N, 0.2 Å for Al and 1.5 Å for Ga", "note": "The lattice lengths are the unstrained crystal's, and the bare levels the strained film's.", "hse06_gap_eV": 4.39, "r2scan_rvv10_gap_without_spin_orbit_coupling_eV": 3.55, "spin_orbit_coupling_included": true, "bare_ionisation_energy_eV": 6.69, "bare_electron_affinity_eV": 2.3}, "fit": "2 cells of AlGaN₂(100) on 6 of BN(110), with [001] along [1-10], in 55.3 Å² and 228 atoms; the film is strained by +0.4% and −0.4% in the plane and +0.1% along its normal", "values": {"valence_offset_eV": 0.27, "conduction_offset_eV": -1.13, "work_of_separation_J_per_m2": 1.27, "shortest_distance_across_A": 1.45, "interface_dipole_eV": -0.99, "alignment": "straddling (type I), with the lower conduction edge in AlGaN₂ and the higher valence edge in AlGaN₂"}, "standard_errors": {}, "definitions": {"valence_offset_eV": "The film's valence edge less the substrate's.", "conduction_offset_eV": "The film's conduction edge less the substrate's.", "work_of_separation_J_per_m2": "The energy to part the interface into two relaxed slabs, with the film still strained.", "shortest_distance_across_A": "The shortest distance between an atom of the substrate and one of the film.", "interface_dipole_eV": "How far joining raises the film's levels against the substrate's, from where a common vacuum level puts them."}, "search": ["the learned potential PET-MAD, with D3's dispersion, relaxed 32 placings of 2 pairs of endings, and has a work of separation of 1.32 J/m² for this one", "BN ends, before relaxing and in one cell of its face, in BN, BN at 1.3 Å, BN at 2.6 Å", "AlGaN₂ ends, before relaxing and in one cell of its face, in Al₂N₂, Ga₂N₂ at 1.6 Å", "AlGaN₂'s indices are on its ordered cell's axes, and its (100) is the (11-20) face of its parent wurtzite"], "other_endings": ["in the same DFT with AlGaN₂ ending in Ga₂N₂, Al₂N₂ at 1.6 Å, which ranks 0.48 J/m² behind: valence offset +0.21 eV, conduction offset −1.20 eV, dipole −0.76 eV and work of separation 0.78 J/m², with a bare ionisation energy of 6.98 eV for AlGaN₂ and N–B nearest across (its joined cell's furthest atom, of B, moved 0.40 Å)"], "bonding": "shortest distance across 1.45 Å (N–B, the film's atom first); contacts within 1.17 times their covalent radii and 0.7 Å of both atoms' shortest: N–B 5.4 per nm² at 1.45–1.61 Å, Al–N 7.2 per nm² at 1.94–2.18 Å, Al–B 1.8 per nm² at 2.23 Å", "structure": {"cell_A": [[5.106, 0.0, 0.0], [0.0, 10.832, 0.0], [0.0, 0.0, 44.8]], "symbols": "B N B N B N B N B N B N B N B N B N B N B N B N B N B N B N B N B N B N B N B N B N B N B N B N B N B N B N B N B N B N B N B N B N B N B N B N B N B N B N B N B N B N B N B N B N B N B N B N B N B N B N B N B N B N B N B N B N B N B N B N B N B N B N B N B N B N Ga Ga N N Al Al N N Ga Ga N N Al Al N N Ga Ga N N Al Al N N Ga Ga N N Al Al N N Ga Ga N N Al Al N N Ga Ga N N Al Al N N Ga Ga N N Al Al N N Ga Ga N N Al Al N N Ga Ga N N Al Al N N Ga Ga N N Al Al N N Ga Ga N N Al Al N N Ga Ga N N Al Al N N", "substrate_atoms": 132, "positions_from_the_learned_potential_A": [[5.11, 3.42, 6.77], [1.28, 2.76, 6.55], [1.28, 1.8, 7.77], [5.11, 0.92, 7.79], [0.0, 10.83, 9.11], [1.28, 2.71, 9.09], [1.28, 1.81, 10.36], [0.0, 0.9, 10.36], [0.0, 3.61, 11.64], [1.28, 2.71, 11.64], [1.28, 1.81, 12.92], [0.0, 0.9, 12.92], [0.0, 0.0, 14.19], [1.28, 2.71, 14.19], [1.28, 1.81, 15.47], [0.0, 0.9, 15.47], [0.0, 10.82, 16.77], [1.28, 2.68, 16.72], [1.27, 1.78, 18.04], [5.1, 0.91, 18.09], [5.08, 10.78, 19.47], [1.27, 2.84, 19.21], [5.11, 7.03, 6.77], [1.28, 6.38, 6.55], [1.28, 5.41, 7.77], [5.11, 4.53, 7.79], [0.0, 3.61, 9.11], [1.28, 6.32, 9.09], [1.28, 5.42, 10.36], [0.0, 4.51, 10.36], [0.0, 7.22, 11.64], [1.28, 6.32, 11.64], [1.28, 5.42, 12.92], [0.0, 4.51, 12.92], [0.0, 3.61, 14.19], [1.28, 6.32, 14.19], [1.28, 5.42, 15.47], [0.0, 4.51, 15.47], [0.0, 3.59, 16.68], [1.28, 6.33, 16.74], [1.28, 5.41, 17.98], [5.1, 4.55, 17.94], [0.03, 3.5, 18.93], [1.26, 6.11, 19.32], [5.11, 10.64, 6.77], [1.28, 9.99, 6.55], [1.28, 9.02, 7.77], [5.11, 8.14, 7.79], [0.0, 7.22, 9.11], [1.28, 9.93, 9.09], [1.28, 9.03, 10.36], [0.0, 8.12, 10.36], [0.0, 10.83, 11.64], [1.28, 9.93, 11.64], [1.28, 9.03, 12.92], [0.0, 8.12, 12.92], [0.0, 7.22, 14.19], [1.28, 9.93, 14.19], [1.28, 9.03, 15.47], [0.0, 8.12, 15.47], [0.0, 7.26, 16.79], [1.29, 9.94, 16.76], [1.25, 8.98, 18.1], [0.01, 8.18, 17.99], [5.0, 6.29, 19.88], [1.28, 10.01, 19.37], [2.55, 3.42, 6.77], [3.83, 2.76, 6.55], [3.83, 1.8, 7.77], [2.55, 0.92, 7.79], [2.55, 10.83, 9.11], [3.83, 2.71, 9.09], [3.83, 1.81, 10.36], [2.55, 0.9, 10.36], [2.55, 3.61, 11.64], [3.83, 2.71, 11.64], [3.83, 1.81, 12.92], [2.55, 0.9, 12.92], [2.55, 0.0, 14.19], [3.83, 2.71, 14.19], [3.83, 1.81, 15.47], [2.55, 0.9, 15.47], [2.56, 10.81, 16.72], [3.83, 2.69, 16.73], [3.85, 1.77, 18.01], [2.58, 0.91, 18.08], [2.57, 10.58, 19.11], [3.87, 2.86, 19.26], [2.55, 7.03, 6.77], [3.83, 6.38, 6.55], [3.83, 5.41, 7.77], [2.55, 4.53, 7.79], [2.55, 3.61, 9.11], [3.83, 6.32, 9.09], [3.83, 5.42, 10.36], [2.55, 4.51, 10.36], [2.55, 7.22, 11.64], [3.83, 6.32, 11.64], [3.83, 5.42, 12.92], [2.55, 4.51, 12.92], [2.55, 3.61, 14.19], [3.83, 6.32, 14.19], [3.83, 5.42, 15.47], [2.55, 4.51, 15.47], [2.55, 3.59, 16.69], [3.82, 6.34, 16.73], [3.81, 5.44, 17.97], [2.55, 4.51, 17.95], [2.55, 3.49, 19.0], [3.74, 6.17, 19.26], [2.55, 10.64, 6.77], [3.83, 9.99, 6.55], [3.83, 9.02, 7.77], [2.55, 8.14, 7.79], [2.55, 7.22, 9.11], [3.83, 9.93, 9.09], [3.83, 9.03, 10.36], [2.55, 8.12, 10.36], [2.55, 10.83, 11.64], [3.83, 9.93, 11.64], [3.83, 9.03, 12.92], [2.55, 8.12, 12.92], [2.55, 7.22, 14.19], [3.83, 9.93, 14.19], [3.83, 9.03, 15.47], [2.55, 8.12, 15.47], [2.55, 7.23, 16.76], [3.82, 9.93, 16.75], [3.87, 8.96, 18.07], [2.54, 8.09, 18.09], [2.51, 7.14, 19.37], [3.85, 9.86, 19.37], [4.19, 5.08, 38.07], [1.64, 9.02, 38.08], [2.38, 5.29, 38.25], [4.93, 8.81, 38.25], [1.76, 6.18, 36.75], [4.32, 7.93, 36.75], [4.98, 6.18, 36.72], [2.42, 7.92, 36.72], [4.31, 5.25, 35.12], [1.76, 8.86, 35.12], [2.34, 5.3, 35.14], [4.9, 8.81, 35.14], [1.76, 6.16, 33.57], [4.31, 7.95, 33.57], [4.97, 6.19, 33.57], [2.42, 7.92, 33.57], [4.31, 5.26, 32.0], [1.76, 8.85, 32.0], [2.35, 5.28, 32.0], [4.9, 8.82, 32.0], [1.76, 6.16, 30.43], [4.31, 7.95, 30.43], [4.98, 6.19, 30.43], [2.42, 7.92, 30.43], [4.31, 5.26, 28.86], [1.76, 8.85, 28.86], [2.35, 5.28, 28.86], [4.9, 8.82, 28.86], [1.76, 6.16, 27.28], [4.31, 7.95, 27.28], [4.98, 6.19, 27.28], [2.42, 7.92, 27.28], [4.31, 5.26, 25.73], [1.76, 8.83, 25.69], [2.35, 5.28, 25.73], [4.9, 8.82, 25.69], [1.76, 6.13, 24.18], [4.31, 7.95, 24.11], [4.98, 6.19, 24.17], [2.41, 7.88, 24.07], [4.31, 5.28, 22.61], [1.73, 8.75, 22.46], [2.38, 5.2, 22.64], [4.9, 8.91, 22.56], [1.77, 6.13, 21.21], [4.25, 8.25, 20.98], [5.06, 6.51, 21.31], [2.52, 7.76, 20.86], [4.19, 10.5, 38.07], [1.64, 3.61, 38.08], [2.38, 10.71, 38.25], [4.93, 3.4, 38.25], [1.76, 0.76, 36.75], [4.32, 2.51, 36.75], [4.98, 0.77, 36.72], [2.42, 2.51, 36.72], [4.31, 10.67, 35.12], [1.76, 3.44, 35.12], [2.34, 10.71, 35.14], [4.9, 3.39, 35.14], [1.76, 0.74, 33.57], [4.31, 2.54, 33.57], [4.97, 0.77, 33.57], [2.42, 2.5, 33.57], [4.31, 10.67, 32.0], [1.76, 3.44, 32.0], [2.35, 10.7, 32.0], [4.9, 3.41, 32.0], [1.76, 0.74, 30.43], [4.31, 2.54, 30.43], [4.98, 0.77, 30.43], [2.42, 2.51, 30.43], [4.31, 10.67, 28.86], [1.76, 3.44, 28.86], [2.35, 10.7, 28.86], [4.9, 3.41, 28.86], [1.76, 0.74, 27.28], [4.31, 2.54, 27.28], [4.98, 0.77, 27.28], [2.42, 2.51, 27.28], [4.32, 10.68, 25.7], [1.74, 3.44, 25.76], [2.35, 10.68, 25.72], [4.9, 3.41, 25.71], [1.77, 0.72, 24.17], [4.29, 2.56, 24.14], [4.98, 0.8, 24.09], [2.41, 2.48, 24.26], [4.28, 10.71, 22.55], [1.75, 3.38, 22.68], [2.35, 10.54, 22.61], [4.93, 3.44, 22.52], [1.68, 0.74, 21.27], [4.22, 2.37, 21.1], [5.01, 0.71, 20.87], [2.52, 2.25, 21.47]], "relaxed_positions_A": [[5.11, 3.42, 6.77], [1.28, 2.76, 6.55], [1.28, 1.8, 7.77], [5.11, 0.92, 7.79], [0.0, 10.83, 9.11], [1.28, 2.71, 9.09], [1.28, 1.81, 10.36], [0.0, 0.9, 10.36], [0.0, 3.61, 11.64], [1.28, 2.71, 11.64], [1.28, 1.81, 12.92], [0.0, 0.9, 12.92], [0.0, 0.0, 14.19], [1.28, 2.71, 14.19], [1.28, 1.81, 15.47], [0.0, 0.9, 15.47], [-0.01, 10.83, 16.79], [1.28, 2.69, 16.72], [1.27, 1.77, 18.06], [5.1, 0.92, 18.1], [5.08, 10.88, 19.57], [1.26, 2.82, 19.2], [5.11, 7.03, 6.77], [1.28, 6.38, 6.55], [1.28, 5.41, 7.77], [5.11, 4.53, 7.79], [0.0, 3.61, 9.11], [1.28, 6.32, 9.09], [1.28, 5.42, 10.36], [0.0, 4.51, 10.36], [0.0, 7.22, 11.64], [1.28, 6.32, 11.64], [1.28, 5.42, 12.92], [0.0, 4.51, 12.92], [0.0, 3.61, 14.19], [1.28, 6.32, 14.19], [1.28, 5.42, 15.47], [0.0, 4.51, 15.47], [0.0, 3.6, 16.7], [1.27, 6.33, 16.75], [1.27, 5.41, 18.01], [5.09, 4.56, 17.96], [0.03, 3.5, 18.95], [1.24, 6.12, 19.36], [5.11, 10.64, 6.77], [1.28, 9.99, 6.55], [1.28, 9.02, 7.77], [5.11, 8.14, 7.79], [0.0, 7.22, 9.11], [1.28, 9.93, 9.09], [1.28, 9.03, 10.36], [0.0, 8.12, 10.36], [0.0, 10.83, 11.64], [1.28, 9.93, 11.64], [1.28, 9.03, 12.92], [0.0, 8.12, 12.92], [0.0, 7.22, 14.19], [1.28, 9.93, 14.19], [1.28, 9.03, 15.47], [0.0, 8.12, 15.47], [-0.0, 7.24, 16.79], [1.3, 9.95, 16.78], [1.26, 8.89, 17.89], [0.02, 8.19, 18.0], [4.97, 6.33, 19.91], [1.37, 10.3, 19.75], [2.55, 3.42, 6.77], [3.83, 2.76, 6.55], [3.83, 1.8, 7.77], [2.55, 0.92, 7.79], [2.55, 10.83, 9.11], [3.83, 2.71, 9.09], [3.83, 1.81, 10.36], [2.55, 0.9, 10.36], [2.55, 3.61, 11.64], [3.83, 2.71, 11.64], [3.83, 1.81, 12.92], [2.55, 0.9, 12.92], [2.55, 0.0, 14.19], [3.83, 2.71, 14.19], [3.83, 1.81, 15.47], [2.55, 0.9, 15.47], [2.58, 10.83, 16.75], [3.83, 2.7, 16.74], [3.85, 1.78, 18.04], [2.59, 0.89, 18.08], [2.6, 10.63, 19.2], [3.85, 2.88, 19.28], [2.55, 7.03, 6.77], [3.83, 6.38, 6.55], [3.83, 5.41, 7.77], [2.55, 4.53, 7.79], [2.55, 3.61, 9.11], [3.83, 6.32, 9.09], [3.83, 5.42, 10.36], [2.55, 4.51, 10.36], [2.55, 7.22, 11.64], [3.83, 6.32, 11.64], [3.83, 5.42, 12.92], [2.55, 4.51, 12.92], [2.55, 3.61, 14.19], [3.83, 6.32, 14.19], [3.83, 5.42, 15.47], [2.55, 4.51, 15.47], [2.54, 3.59, 16.7], [3.82, 6.33, 16.73], [3.8, 5.44, 17.99], [2.54, 4.52, 17.96], [2.53, 3.5, 19.02], [3.72, 6.2, 19.26], [2.55, 10.64, 6.77], [3.83, 9.99, 6.55], [3.83, 9.02, 7.77], [2.55, 8.14, 7.79], [2.55, 7.22, 9.11], [3.83, 9.93, 9.09], [3.83, 9.03, 10.36], [2.55, 8.12, 10.36], [2.55, 10.83, 11.64], [3.83, 9.93, 11.64], [3.83, 9.03, 12.92], [2.55, 8.12, 12.92], [2.55, 7.22, 14.19], [3.83, 9.93, 14.19], [3.83, 9.03, 15.47], [2.55, 8.12, 15.47], [2.56, 7.22, 16.76], [3.83, 9.93, 16.77], [3.89, 9.01, 18.09], [2.54, 8.12, 18.09], [2.49, 7.16, 19.4], [3.89, 9.87, 19.42], [4.08, 5.18, 38.13], [1.52, 9.12, 38.13], [2.27, 5.39, 38.31], [4.82, 8.91, 38.31], [1.65, 6.27, 36.8], [4.2, 8.03, 36.8], [4.87, 6.28, 36.78], [2.31, 8.02, 36.78], [4.19, 5.35, 35.18], [1.64, 8.96, 35.18], [2.23, 5.4, 35.2], [4.78, 8.91, 35.2], [1.64, 6.26, 33.62], [4.2, 8.05, 33.62], [4.86, 6.29, 33.63], [2.3, 8.02, 33.63], [4.2, 5.36, 32.06], [1.64, 8.95, 32.06], [2.23, 5.38, 32.06], [4.79, 8.92, 32.06], [1.65, 6.25, 30.48], [4.2, 8.05, 30.48], [4.86, 6.28, 30.48], [2.31, 8.02, 30.49], [4.2, 5.36, 28.91], [1.64, 8.95, 28.91], [2.23, 5.38, 28.91], [4.79, 8.92, 28.91], [1.65, 6.25, 27.34], [4.2, 8.05, 27.34], [4.86, 6.28, 27.34], [2.31, 8.02, 27.34], [4.2, 5.36, 25.78], [1.65, 8.93, 25.73], [2.24, 5.38, 25.79], [4.79, 8.91, 25.74], [1.65, 6.23, 24.23], [4.21, 8.05, 24.15], [4.87, 6.28, 24.22], [2.31, 7.97, 24.12], [4.22, 5.39, 22.64], [1.64, 8.86, 22.49], [2.28, 5.29, 22.7], [4.8, 9.0, 22.61], [1.7, 6.21, 21.26], [4.18, 8.38, 20.99], [5.0, 6.61, 21.32], [2.46, 7.81, 20.87], [4.08, 10.6, 38.13], [1.52, 3.71, 38.13], [2.27, 10.81, 38.31], [4.82, 3.5, 38.31], [1.65, 0.86, 36.8], [4.2, 2.61, 36.8], [4.87, 0.87, 36.78], [2.31, 2.61, 36.78], [4.19, 10.77, 35.18], [1.64, 3.54, 35.18], [2.23, 10.81, 35.2], [4.78, 3.49, 35.2], [1.64, 0.84, 33.62], [4.2, 2.63, 33.62], [4.86, 0.87, 33.63], [2.3, 2.6, 33.63], [4.2, 10.77, 32.06], [1.64, 3.53, 32.06], [2.23, 10.8, 32.06], [4.79, 3.51, 32.06], [1.65, 0.84, 30.48], [4.2, 2.64, 30.48], [4.86, 0.87, 30.48], [2.31, 2.61, 30.49], [4.2, 10.77, 28.91], [1.64, 3.53, 28.91], [2.23, 10.8, 28.91], [4.79, 3.51, 28.91], [1.65, 0.84, 27.34], [4.2, 2.64, 27.34], [4.86, 0.87, 27.34], [2.31, 2.61, 27.34], [4.2, 10.77, 25.76], [1.63, 3.53, 25.8], [2.24, 10.78, 25.78], [4.78, 3.51, 25.77], [1.66, 0.81, 24.22], [4.18, 2.66, 24.19], [4.86, 0.9, 24.17], [2.3, 2.58, 24.31], [4.17, 10.81, 22.61], [1.64, 3.46, 22.7], [2.24, 10.65, 22.7], [4.8, 3.54, 22.56], [1.58, 0.75, 21.25], [4.09, 2.45, 21.16], [4.86, 0.8, 20.96], [2.38, 2.32, 21.5]], "largest_force_eV_per_A": 0.242}, "run_times": ["structure search with the learned potential PET-MAD and D3 (228 atoms): 1,270 s on 16 vCPUs (AMD EPYC).", "r²SCAN+rVV10 potentials and edges of a bulk crystal in our DFT code, 2 runs (2 to 8 atoms): 5 s each on 16 vCPUs (AMD EPYC).", "HSE06 band edges of a bulk crystal in our DFT code, 2 runs (2 to 8 atoms): 6 to 7 s each on 16 vCPUs (AMD EPYC).", "r²SCAN+rVV10 relaxation of a slab in our DFT code, 5 runs (96 to 228 atoms): 71 to 1,314 s each on 16 vCPUs (AMD EPYC).", "r²SCAN+rVV10 single point of a slab in our DFT code, 5 runs (96 to 228 atoms): 29 to 104 s each on 16 vCPUs (AMD EPYC, Intel Xeon)."]}